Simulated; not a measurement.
{"series": "Adsorption of the disubstituted silanes, SiH2X2, on hydroxylated bixbyite Y₂O₃(111), with 3.1 bridging OH per nm²", "what_changes": "the group X", "about": "These values are gathered from the members' own records, and the series may have further members that aren't given here. A pair of members is compared in the methods that have both. The methods disagree on it if two put it in opposite orders, each by more than any stated margin, and it's otherwise too close to tell if one is within that margin. Signs are counted likewise. A percentage is null where the mean size is within the margin. Agreement between methods doesn't show that they're right.", "quantities": [{"quantity": "adsorption energy, in eV", "methods_and_checks": ["Plane-wave PAW DFT, with one adsorbate in a periodic slab's cell. A learned potential proposed the poses, r²SCAN+rVV10 relaxed the best, and the other functionals took its lowest structure, which they relaxed again on metals and left as it was elsewhere, so another form may be lower in them. Each value is for the lowest structure found in which the adsorbate stays whole, counted from the clean slab and the free adsorbate, and is negative for binding. A member that reacted in every start, or in effect in its lowest structure, is missing. Reactions weren't searched for and no barrier was calculated, so a member with no remark on a lower product may be only metastable too. Members can also differ in their cell, as each one's coverage shows, and unlike surfaces in their slab's thickness and in how fully they're ended."], "members": [{"member": "SiH2I2", "note": "0.5 per nm²; Si bonded to the surface's O at 1.69 Å; the search also met a lower product of a reaction, at -5.05 eV in r²SCAN+rVV10; its class is unchecked against measurements", "r²SCAN+rVV10": -1.93, "rev-vdW-DF2": -1.57, "RPBE-D3": -1.46, "HSE06-D3": -2.29, "ωB97M-V": -1.89}, {"member": "SiH2(NEt2)2", "note": "0.5 per nm²; Si bonded to the surface's O at 1.70 Å; its class is unchecked against measurements", "r²SCAN+rVV10": -2.08, "rev-vdW-DF2": -1.63, "RPBE-D3": -1.64, "HSE06-D3": -2.4, "ωB97M-V": -2.15}, {"member": "SiH2(NHtBu)2", "note": "0.5 per nm²; Si bonded to the surface's O at 1.70 Å; its class is unchecked against measurements", "r²SCAN+rVV10": -2.14, "rev-vdW-DF2": -1.7, "RPBE-D3": -1.72, "HSE06-D3": -2.5, "ωB97M-V": -2.21}], "agreement": {"margin": 0.05, "all methods": {"on_each_member's_sign": {"agree": 3, "disagree": 0}, "on_each_pair's_order": {"agree": 3, "disagree": 0}}, "rev-vdW-DF2 against r²SCAN+rVV10": {"on_each_member's_sign": {"agree": 3, "disagree": 0}, "on_each_pair's_order": {"agree": 3, "disagree": 0}, "mean_difference": 0.417, "mean_absolute_difference_as_percent_of_the_mean_size": 20.3, "mean_absolute_difference_in_changes_between_members_as_percent_of_their_mean_size": 42.9}, "RPBE-D3 against r²SCAN+rVV10": {"on_each_member's_sign": {"agree": 3, "disagree": 0}, "on_each_pair's_order": {"agree": 3, "disagree": 0}, "mean_difference": 0.443, "mean_absolute_difference_as_percent_of_the_mean_size": 21.6, "mean_absolute_difference_in_changes_between_members_as_percent_of_their_mean_size": 23.8}, "HSE06-D3 against r²SCAN+rVV10": {"on_each_member's_sign": {"agree": 3, "disagree": 0}, "on_each_pair's_order": {"agree": 3, "disagree": 0}, "mean_difference": -0.347, "mean_absolute_difference_as_percent_of_the_mean_size": 16.9, "mean_absolute_difference_in_changes_between_members_as_percent_of_their_mean_size": 19.0}, "ωB97M-V against r²SCAN+rVV10": {"on_each_member's_sign": {"agree": 3, "disagree": 0}, "on_each_pair's_order": {"agree": 3, "disagree": 0}, "mean_difference": -0.0333, "mean_absolute_difference_as_percent_of_the_mean_size": 2.9, "mean_absolute_difference_in_changes_between_members_as_percent_of_their_mean_size": 52.4}}}]}